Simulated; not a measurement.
{"formula": "K3Hg2SbO6", "space_group": "C2/m", "property": "effective masses", "method": {"name": "r²SCAN without spin–orbit coupling or phonons, as the bare bands' conductivity masses, averaged over each edge's carriers at 300 K", "program": "The DFT code and BoltzTraP2 26.3.1", "known_error": "In our tests against HSE06 with spin–orbit coupling, r²SCAN's mean masses were 8% off for the electrons of 12 semiconductors and 13% off for the holes of nine, which were mostly too light."}, "notes": ["A carrier's mass is the harmonic mean over directions.", "The distance to the next band is the least at one k-point, among the states within 0.1 eV of the edge.", "Coordinates of k are in the reciprocal axes of the conventional cell.", "The remaining notes are on the crystal's structure and ground state.", "The gap in r²SCAN is typically 20 to 30% too narrow, by our tests."], "values": {"electron_mass_mₑ": 0.52, "electron_masses_by_direction_mₑ": {"at 12° from [10−1]": 0.35, "along b": 0.61, "at 9° from [101]": 0.73}, "electron_density_of_states_mass_mₑ": 0.54, "effective_density_of_conduction_states_at_300_K_per_cm3": 9.8e+18, "conduction_bottom_at": "Γ", "distance_to_the_next_conduction_band_eV": 2.57, "hole_mass_mₑ": 2.3, "hole_masses_by_direction_mₑ": {"along a": 1.4, "along b": 2.8, "normal to the ab plane": 4.2}, "hole_density_of_states_mass_mₑ": 3.8, "effective_density_of_valence_states_at_300_K_per_cm3": 1.8e+20, "valence_top_at": "near k = (0, 0.5, 0.5)", "distance_to_the_next_valence_band_eV": 0.42}, "structure": {"cell": {"a": 5.783, "b": 11.065, "c": 6.105, "beta": 102.52}, "sites": [["K", "2a", 0, 0, 0], ["K", "4g", 0, 0.3218, 0], ["Hg", "4h", 0, 0.1497, 0.5], ["Sb", "2d", 0, 0.5, 0.5], ["O", "4i", 0.3252, 0, 0.7378], ["O", "8j", 0.2248, 0.3665, 0.6691]], "relaxed_in": "r²SCAN", "starting_structure": "a guess, made by putting other elements into a known structure and scaling its cell"}, "ground_state": {"method": "r²SCAN", "program": "dft", "energy_above_hull_meV_per_atom": 11, "magnetic_order": "none"}, "run_times": {"this_property": ["r²SCAN single point with band energies, 5 runs (12 atoms, 45 k-points): from 10 s (bands at 267 k-points) to 23 s (bands at 302 k-points) on 16 vCPUs (Intel Xeon), summing to 69 s.", "r²SCAN single point with band energies (12 atoms, 45 k-points, bands at 1 k-point): 9 s on 4 vCPUs (Intel Xeon).", "BoltzTraP2, band interpolation and Boltzmann transport (12 atoms, 3 bands, 623 irreducible k-points): 7 s on 4 vCPUs (AMD EPYC).", "Together these used 19 vCPU-minutes."]}}